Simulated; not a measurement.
{"subject": "Segregation of Ta to the Σ5 (210)[001] symmetric tilt boundary of Ir (fcc)", "series": ["Guests at the Σ5 (210)[001] symmetric tilt boundary of Ir (fcc), in which the guest changes", "Ta at the grain boundaries of Ir (fcc), in which the boundary changes", "Ta at the Σ5 (210)[001] symmetric tilt boundary of fcc metals, in which the host changes"], "method": "Plane-wave PAW r²SCAN, at a cutoff of 570 eV, with no spin–orbit coupling, zero-point energy or entropy. The periodic cell has 150 sites and one guest for every 0.83 nm² of the boundary, 8.6 Å from its images. Its size is fixed, and its second boundary, whose atoms are held, is 13.3 Å away. The learned potential PET-MAD proposed forms at the boundary from 24 starts. r²SCAN relaxed 7 of those forms, mostly the likeliest to be lowest. The perfect crystal, in a cell of 108 sites, was searched likewise. The starts had the guest both on sites and in holes, and an atom that it replaces goes to the perfect crystal. The boundary has more symmetry than the whole cell, so some of the forms that were relaxed may be near copies. Only the lowest of any that match is listed. A guest beside a vacancy wasn't tried, and a large one may lie lower there. Relaxations ran to 0.015 eV/Å, looser than the program's default, on 5 k-points with a Gaussian smearing of 0.25 eV. Each energy is a single point on 25 k-points, at a smearing of 0.15 eV, with a search for lower electronic states, extrapolated to no smearing. In those the program solves a few k-points and interpolates to the rest, which isn't its default, and the search's trials take a coarser mesh. The other cells' meshes are about as dense. The other methods are such single points on r²SCAN's lowest structures, scaled to their own volume of Ir: PBEsol (330 eV, lengths × 0.9959) and RPBE (330 eV, lengths × 1.011). Neighbours are an element's atoms up to 1.25 times as far as its nearest. A segregation energy is a form's energy less that of the guest's lowest form in the perfect crystal, so a negative one means that the boundary binds it. Whether the guest would dissolve or precipitate isn't tested.", "known_errors": "In our tests on 14 cases in metals, twice the area moved the lowest segregation energy by 0.04 eV on average (6% of the mean size, and at most 0.20 eV), and the change in the work of separation by 0.05 eV on average (5% of the mean size, and at most 0.39 eV). Harder searches on other potentials found a form over 0.05 eV lower, in the bulk or at the boundary, in none of 40 random cases, and on the faces in 1 of 40.", "lab_check": "This sort missed its lab check, of segregation energies in metals. Differences between guests' enthalpies in one metal were off by 0.43 eV, or 139% of their measured size. The median of three of our higher-energy boundaries stood for a polycrystal. Ours is the lowest site's energy at 0 K, while a measurement is made hot, and averages over many sites.", "clean_boundary": {"method": "r²SCAN", "crystal": "fcc", "sigma": 5, "disorientation_deg": 36.87, "energy_J_m2": 1.634, "excess_volume_A": 0.4, "work_of_separation_J_m2": 5.07, "roomiest_hole_radius_A": 2.25, "roomiest_hole_radius_in_the_bulk_A": 1.92, "repeat_in_coincidence_cells": 1, "found_by": "A search of 5,099 trials on interatomic potentials, ranked by the learned PET-MAD, varied the grains' slide, the boundary's number of atoms and its repeat, at the crystal's composition. r²SCAN relaxed the lowest candidates, and this is the lowest of those that ended soundly, or the simplest that ties with it."}, "in_the_perfect_crystal": [{"form": "in place of Ir", "r²SCAN": {"site_without_the_guest": {"neighbours": "12 Ir at a mean 2.72 Å", "Voronoi_volume_A3": 14.2}, "guest_to_neighbours_A": {"Ir": [2.72, 2.72, 2.72, 2.72, 2.72, 2.72, 2.72, 2.72, 2.72, 2.72, 2.72, 2.72]}, "guest_Voronoi_volume_A3": 14.2, "largest_move_of_the_host_A": 0.03, "guest_Bader_charge_e": 1.77}}], "at_the_boundary": [{"form": "in place of Ir, 2.8 Å from the plane", "r²SCAN": {"site_without_the_guest": {"neighbours": "12 Ir at a mean 2.73 Å", "Voronoi_volume_A3": 14.3}, "guest_to_neighbours_A": {"Ir": [2.62, 2.62, 2.7, 2.7, 2.72, 2.74, 2.77, 2.77, 2.77, 2.77, 2.81, 2.87]}, "guest_Voronoi_volume_A3": 14.5, "largest_move_of_the_host_A": 0.06, "guest_Bader_charge_e": 1.77, "segregation_energy_eV": -0.18}}, {"form": "in place of Ir, on the plane (the roomiest site)", "r²SCAN": {"site_without_the_guest": {"neighbours": "12 Ir at a mean 2.85 Å", "Voronoi_volume_A3": 16.9}, "guest_to_neighbours_A": {"Ir": [2.79, 2.8, 2.8, 2.8, 2.82, 2.83, 2.87, 2.88, 2.88, 2.89, 2.89, 2.89]}, "guest_Voronoi_volume_A3": 16.9, "largest_move_of_the_host_A": 0.04, "guest_Bader_charge_e": 1.75, "segregation_energy_eV": -0.09}}, {"form": "in place of Ir, 1.8 Å from the plane", "r²SCAN": {"site_without_the_guest": {"neighbours": "11 Ir at a mean 2.74 Å", "Voronoi_volume_A3": 15.5}, "guest_to_neighbours_A": {"Ir": [2.65, 2.69, 2.69, 2.75, 2.75, 2.76, 2.76, 2.77, 2.84, 2.84, 2.85]}, "guest_Voronoi_volume_A3": 15.9, "largest_move_of_the_host_A": 0.08, "guest_Bader_charge_e": 1.77, "segregation_energy_eV": -0.06}}, {"form": "in place of Ir, 3.6 Å from the plane (the tightest site)", "r²SCAN": {"site_without_the_guest": {"neighbours": "12 Ir at a mean 2.72 Å", "Voronoi_volume_A3": 14.2}, "guest_to_neighbours_A": {"Ir": [2.65, 2.7, 2.7, 2.7, 2.72, 2.72, 2.73, 2.74, 2.74, 2.74, 2.76, 2.76]}, "guest_Voronoi_volume_A3": 14.2, "largest_move_of_the_host_A": 0.07, "guest_Bader_charge_e": 1.76, "segregation_energy_eV": 0.15}}], "lowest_form": {"segregation_energy_eV": {"r²SCAN": -0.18, "PBEsol": -0.18, "RPBE": -0.16}, "agreement": "The methods agree on the sign. In r²SCAN, PBEsol and RPBE the boundary binds the guest. They span 0.02 eV, or 11% of the largest."}, "cohesion": {"method": "The cell is parted at the weakest cut that was found for the clean boundary (others may be as weak) by 13 Å of vacuum, with a dipole correction, and relaxed. The change in the work of separation is the guest's energy on the faces less that in its lowest form at the boundary (Rice and Wang's measure), so a positive one strengthens it and a negative one embrittles it. This is ideal brittle parting, with no plasticity, and it matters only as far as the guest gathers there. r²SCAN relaxed 3 of the potential's forms on the faces. Some places that would also draw an added Ir atom out of the perfect crystal aren't counted for an added guest.", "lab_check": "This sort passed its lab check, of the sign of a guest's effect on cohesion in metals. Most of those measurements are loose, and the size of the change is unchecked.", "doubts": ["Some of these results are doubtful; see the notes after them."], "with_the_guest_in_its_lowest_form_on_or_just_under_either_face": {"form": "in place of Ir, 2.3 Å beneath the outermost plane of a face", "r²SCAN": {"site_without_the_guest": {"neighbours": "12 Ir at a mean 2.71 Å", "Voronoi_volume_A3": 14.0}, "guest_to_neighbours_A": {"Ir": [2.54, 2.68, 2.68, 2.68, 2.74, 2.74, 2.74, 2.75, 2.75, 2.76, 2.76, 2.79]}, "guest_Voronoi_volume_A3": 14.2, "largest_move_of_the_host_A": 0.06, "guest_Bader_charge_e": 1.81, "change_in_work_function_eV": 0.01, "segregation_energy_eV": -0.31}, "change_in_work_of_separation_eV_per_guest": {"r²SCAN": -0.13, "PBEsol": -0.13, "RPBE": -0.13}, "at_this_coverage": {"r²SCAN": {"J_m2": -0.03, "percent_of_the_clean_work": -0.5}}, "agreement": "The methods agree on the sign. In r²SCAN, PBEsol and RPBE it lowers the work of separation of the boundary. They span 0.00 eV, or 0% of the largest."}, "with_the_guest_left_where_that_cut_finds_it": "That cut misses the guest, which stays 1.4 Å under a face.", "notes_on_the_results": {"doubts": ["So its faces are metastable, and the value of a guest that disturbs them is unsure by up to about 0.5 eV."]}}, "structure": {"about": "The lowest form at the boundary, relaxed in r²SCAN, in Å, from the guest outwards. The boundary is normal to z.", "cell": [[9.612, 4.299, 0.0], [0.0, 8.598, 0.0], [0.0, 0.0, 26.601]], "atoms": "Ta 0.00 0.00 0.00; Ir -1.98 0.86 1.49; Ir 1.98 0.86 1.49; Ir -1.94 -1.70 0.80; Ir 1.94 -1.70 0.80; Ir 0.00 -2.54 -1.00; Ir 0.00 2.62 0.81; Ir 1.92 -0.85 -1.81; Ir -1.92 -0.85 -1.81; Ir -1.91 1.75 -1.00; Ir 1.91 1.75 -1.00; Ir 0.00 0.87 -2.68; Ir 0.00 -0.93 2.72; Ir 0.00 -3.41 1.48; Ir -3.83 0.00 -0.12; Ir 3.83 0.00 -0.12; Ir 0.00 3.42 -1.81; Ir 0.00 -1.70 -3.59; Ir -1.91 0.80 3.89; Ir 1.91 0.80 3.89; Ir -1.92 -4.29 -0.10; Ir 3.86 2.59 0.78; Ir -3.84 -2.55 -1.00; Ir 3.85 -2.55 -1.00; Ir 1.92 4.31 -0.10; Ir 1.93 3.39 2.68; Ir -1.93 3.39 2.68; Ir -1.92 -3.42 -2.68; Ir 1.92 -3.42 -2.68; Ir -3.84 0.88 -2.68; Ir 3.84 0.88 -2.68; Ir -1.92 0.00 -4.37; Ir 1.92 0.00 -4.37; Ir -3.85 -0.93 2.67; Ir 3.85 -0.93 2.67; Ir 1.92 2.59 -3.59; Ir -1.92 2.59 -3.59; Ir 0.00 2.57 4.55; Ir 0.00 -3.50 3.88; Ir -1.93 -1.73 4.55; Ir 1.93 -1.73 4.55; Ir -3.88 -3.50 1.47; Ir 0.00 -0.02 5.46; Ir 3.86 3.47 -1.82; Ir -3.86 -1.71 -3.60; Ir 3.86 -1.71 -3.60; Ir 0.00 1.73 -5.30; Ir 0.00 -4.30 -4.36; Ir -1.92 -2.58 -5.27; Ir 1.92 -2.58 -5.27; Ir 0.00 -0.85 -6.14; Ir -3.84 -3.48 3.88; Ir -3.84 2.57 4.55; Ir 3.84 2.57 4.55; Ir 3.88 5.10 1.47; Ir -3.86 -5.13 -1.82; Ir -3.85 -0.01 5.45; Ir 3.85 -0.01 5.45; Ir -3.84 1.72 -5.27; Ir 3.85 1.72 -5.27; Ir 0.00 -2.57 6.35; Ir -1.92 1.73 6.35; Ir 1.92 1.73 6.35; Ir -3.86 -6.01 0.78; Ir 1.93 4.29 5.45; Ir -1.92 -4.31 5.45; Ir -3.84 -4.29 -4.37; Ir 3.84 4.30 -4.38; Ir -1.93 0.85 -6.96; Ir 1.93 0.85 -6.96; Ir 1.92 3.44 -6.14; Ir -3.84 -0.86 -6.15; Ir 3.85 -0.86 -6.15; Ir -1.92 -0.87 7.16; Ir 1.93 -0.87 7.16; Ir 3.84 5.12 3.88; Ir 0.00 -3.45 -6.95; Ir -3.85 -2.57 6.35; Ir 3.85 -2.57 6.35; Ir 0.00 3.43 7.16; Ir 0.00 0.85 8.04; Ir -1.92 -5.15 -6.14; Ir -1.92 -1.71 -7.85; Ir 1.92 -1.71 -7.85; Ir 0.00 2.59 -7.85; Ir -3.84 -3.45 -6.96; Ir 0.00 0.00 -8.76; Ir 3.85 3.43 7.16; Ir -3.84 0.85 8.04; Ir -1.92 -3.44 8.03; Ir 3.85 0.85 8.04; Ir 0.00 -1.73 8.93; Ir 3.84 2.59 -7.85; Ir 3.85 5.14 -6.96; Ir -1.92 2.57 8.94; Ir 1.92 2.57 8.94; Ir -3.84 0.00 -8.76; Ir 3.85 0.00 -8.76; Ir -3.84 -5.17 7.16; Ir 1.92 5.15 8.03; Ir 0.00 -2.53 -9.42; Ir -1.92 1.77 -9.42; Ir 1.92 1.77 -9.42; Ir -3.85 -1.73 8.94; Ir 3.85 -1.73 8.94; Ir -1.92 -0.02 9.72; Ir 1.92 -0.02 9.71; Ir -1.92 -4.29 -8.76; Ir 1.92 4.30 -8.76; Ir -3.84 -2.53 -9.42; Ir 3.85 -2.53 -9.42; Ir -3.84 -6.01 -7.85; Ir 0.00 4.28 9.71; Ir 0.00 1.69 10.62; Ir -1.92 -0.80 -10.62; Ir 1.92 -0.80 -10.62; Ir -1.92 -2.60 10.62; Ir 1.92 -2.60 10.62; Ir 0.00 3.49 -10.62; Ir 3.85 4.28 9.72; Ir -3.84 -4.32 9.72; Ir -3.84 1.69 10.62; Ir 3.84 1.69 10.62; Ir 0.00 -0.88 11.49; Ir 3.85 3.49 -10.62; Ir 0.00 -2.56 -11.83; Ir -1.92 1.74 -11.83; Ir 1.92 1.74 -11.83; Ir -1.92 3.42 11.49; Ir 1.92 3.42 11.49; Ir -3.84 -0.88 11.49; Ir 3.85 -0.88 11.49; Ir -3.84 -5.10 -10.62; Ir -1.92 0.82 12.30; Ir 1.92 0.82 12.30; Ir 0.00 -0.02 -12.50; Ir -3.84 -2.56 -11.83; Ir 3.85 -2.56 -11.83; Ir 0.00 -3.48 12.30; Ir -3.84 -0.02 -12.50; Ir 3.85 -0.02 -12.50; Ir -3.84 -3.48 12.30; Ir 1.92 4.28 -12.50; Ir -1.92 -4.32 -12.50; Ir 0.00 2.56 13.20; Ir -1.92 -1.74 13.19; Ir 1.92 -1.74 13.19; Ir 3.85 5.12 12.30; Ir -3.84 2.56 13.19; Ir 3.85 2.56 13.19"}, "run_times": ["relaxations with the learned potential PET-MAD, which propose the guest's sites, 3 runs (108 to 150 atoms): 127 to 207 s each on 16 vCPUs (AMD EPYC).", "r²SCAN relaxation, 4 runs (108 to 109 atoms): 135 to 554 s each on 8 vCPUs (AMD EPYC).", "r²SCAN single point, with a search for lower electronic states, in the DFT code, 2 runs (108 to 150 atoms): 302 to 1,207 s each on 16 vCPUs (AMD EPYC).", "r²SCAN single point, with a search for lower electronic states, in the DFT code, 7 runs (108 to 150 atoms): 43 to 139 s each on one H200.", "PBEsol stresses of the perfect crystal, for its lattice, in the DFT code (1 atoms): 5 s on 16 vCPUs (AMD EPYC).", "PBEsol single point, with a search for lower electronic states, in the DFT code, 2 runs (108 atoms): 139 to 247 s each on 8 vCPUs (AMD EPYC).", "RPBE stresses of the perfect crystal, for its lattice, in the DFT code (1 atoms): 5 s on 16 vCPUs (AMD EPYC).", "RPBE single point, with a search for lower electronic states, in the DFT code, 2 runs (108 atoms): 145 to 292 s each on 8 vCPUs (AMD EPYC).", "r²SCAN relaxation, 12 runs (150 atoms): 13 to 26 s each on one H200.", "r²SCAN relaxation (150 atoms): 21 s on one H100.", "r²SCAN single point, with a search for lower electronic states, in the DFT code, 3 runs (150 atoms): 74 to 136 s each on one H100.", "PBEsol single point, with a search for lower electronic states, in the DFT code, 2 runs (150 atoms): 30 to 33 s each on one H200.", "PBEsol single point, with a search for lower electronic states, in the DFT code, 2 runs (150 atoms): 548 to 561 s each on 16 vCPUs (AMD EPYC).", "RPBE single point, with a search for lower electronic states, in the DFT code (150 atoms): 29 s on one H100.", "RPBE single point, with a search for lower electronic states, in the DFT code, 2 runs (150 atoms): 440 to 690 s each on 16 vCPUs (AMD EPYC).", "r²SCAN relaxation (150 atoms): 446 s on 16 vCPUs (Intel Xeon).", "RPBE single point, with a search for lower electronic states, in the DFT code, 2 runs (150 atoms): 44 to 49 s each on one H200.", "PBEsol single point, with a search for lower electronic states, in the DFT code (150 atoms): 35 s on one H100."]}